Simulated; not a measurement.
{"material": "P4/nmm NaMgAs(101) on Cmcm InPO₄(112)", "family": "junctions of semiconductors and insulators", "design": {"substrate": "InPO4", "film": "NaMgAs", "fit": 1}, "method": "One abrupt interface between two stoichiometric slabs in vacuum, at 0 K, with the film strained to the substrate. Indices are on the axes of each space group's standard setting. Each crystal was relaxed beforehand in r²SCAN+rVV10 in VASP. The learned potential PET-MAD ranked its faces and endings, and with D3 chose the arrangement, and but for magnetic metals and some other magnets set the film's thinning and inner displacements and each slab's far face, which DFT holds as they are. r²SCAN+rVV10 in our DFT code (PAW, 480 eV, dipole correction) relaxed up to 6 Å on each side of the interface, and the same atoms of each slab alone, for up to three pairs of endings. The values are those of the pair with the highest work of separation less the cost of its two cuts, which is the potential's less what the bare slabs gain in DFT. Band edges are those of the unstrained bulk crystals in HSE06, plus any spin–orbit shift from r²SCAN in VASP, lined up by the atoms' potentials in each slab's middle, and followed to the interface along any field there.", "check_against_measurements": {"summary": "The valence offsets were compared with published measurements on 103 pairs, whatever face was measured, and the conduction offsets on 40, many of them derived from measured gaps. They were 0.91 and 0.93 eV off (root mean square). Half of the valence offsets were within 0.38 eV, but 19 missed by over 1 eV, and the worst by 3.9 eV. Sorted afterwards, those with a face that is said to be made neutral by a partly filled plane, or with a warning of a field, did no better than predicting no change, and those with a gap of over 6 eV were about 1.2 eV off. The work and the dipole are unchecked. About a fifth of the library was added after this comparison: most of its magnets, ordered alloys and semimetals, every crystal of over 24 atoms, and those with Pr, Nd or a noble gas.", "properties": {"valence offset": {"bar": "missed, with a mean error in a change of 0.92 eV, against a bar of 0.35 and 1.76 for predicting no change", "least_change_taken_as_resolved": "0.95 eV"}, "conduction offset": {"bar": "missed, with a mean error in a change of 0.70 eV, against a bar of 0.35 and 1.42 for predicting no change", "least_change_taken_as_resolved": "0.95 eV"}}}, "warnings": ["Nothing tests how far the two crystals would react in time, or whether this interface could be grown. Other faces, endings or oxygen contents can give very different values."], "caution": "Some of these results are doubtful; see the notes after them.", "substrate": {"formula": "InPO4", "space_group": "Cmcm", "lattice_lengths_A": [5.329, 7.944, 6.783], "face": "(112)", "cells_in_the_ending": 1, "outer_planes_before_relaxing": "O, O₂ at 1.0 Å, PO at 1.3 Å, In₂ at 1.7 Å", "on_the_relaxed_bare_face": "each element's outermost atom lies at a depth of 0.0 Å for O, 0.9 Å for P and 1.5 Å for In", "hse06_gap_eV": 4.53, "r2scan_rvv10_gap_without_spin_orbit_coupling_eV": 3.34, "spin_orbit_coupling_included": true, "bare_ionisation_energy_eV": 9.23, "bare_electron_affinity_eV": 4.7}, "film": {"formula": "NaMgAs", "space_group": "P4/nmm", "lattice_lengths_A": [4.365, 4.365, 7.084], "face": "(101)", "cells_in_the_ending": 1, "outer_planes_before_relaxing": "Na, Mg at 0.5 Å, As₂ at 1.4 Å, Mg at 2.4 Å", "on_the_relaxed_bare_face": "each element's outermost atom lies at a depth of 0.0 Å for Na, 0.2 Å for Mg and 0.8 Å for As", "note": "The lattice lengths are the unstrained crystal's, and the bare levels the strained film's.", "hse06_gap_eV": 1.76, "r2scan_rvv10_gap_without_spin_orbit_coupling_eV": 1.73, "spin_orbit_coupling_included": true, "bare_ionisation_energy_eV": 3.49, "bare_electron_affinity_eV": 1.74}, "fit": "3 cells of NaMgAs(101) on 2 of InPO₄(112), with [1-1-1] along [1-10], in 106.7 Å² and 258 atoms; the film is strained by +2.0% and −4.0% in the plane and +0.1% along its normal", "values": {"valence_offset_eV": 4.1, "conduction_offset_eV": 1.32, "work_of_separation_J_per_m2": 1.04, "shortest_distance_across_A": 1.95, "interface_dipole_eV": -1.64, "alignment": "staggered (type II), with the lower conduction edge in InPO₄ and the higher valence edge in NaMgAs"}, "standard_errors": {}, "definitions": {"valence_offset_eV": "The film's valence edge less the substrate's.", "conduction_offset_eV": "The film's conduction edge less the substrate's.", "work_of_separation_J_per_m2": "The energy to part the interface into two relaxed slabs, with the film still strained.", "shortest_distance_across_A": "The shortest distance between an atom of the substrate and one of the film.", "interface_dipole_eV": "How far joining raises the film's levels against the substrate's, from where a common vacuum level puts them."}, "search": ["the learned potential PET-MAD, with D3's dispersion, relaxed 32 placings, and has a work of separation of 1.19 J/m² for this one", "InPO₄ ends, before relaxing and in one cell of its face, in O, O₂ at 1.0 Å, PO at 1.3 Å, In₂ at 1.7 Å", "NaMgAs ends, before relaxing and in one cell of its face, in Na, Mg at 0.5 Å, As₂ at 1.4 Å, Mg at 2.4 Å"], "other_endings": [], "bonding": "shortest distance across 1.95 Å (Mg–O, the film's atom first); contacts within 1.17 times their covalent radii and 0.7 Å of both atoms' shortest: Mg–O 3.7 per nm² at 1.95–2.12 Å, Na–O 5.6 per nm² at 2.29–2.60 Å, As–In 1.9 per nm² at 2.52–2.58 Å, Na–P 0.9 per nm² at 3.13 Å", "structure": {"cell_A": [[-9.566, 0.0, 0.0], [3.629, -11.152, 0.0], [0.0, 0.0, 50.4]], "symbols": "O O O P O In In O P O O O O O O P O In In O P O O O O O O P O In In O P O O O O O O P O In In O P O O O O O O P O In In O P O O O O O O P O In In O P O O O O O O P O In In O P O O O O O O P O In In O P O O O O O O P O In In O P O O O O O O P O In In O P O O O O O O P O In In O P O O O O O O P O In In O P O O O O O O P O In In O P O O O O O O P O In In O P O O O Na Mg As As Mg Na Na Mg As As Mg Na Na Mg As As Mg Na Na Mg As As Mg Na Na Mg As As Mg Na Na Mg As As Mg Na Na Mg As As Mg Na Na Mg As As Mg Na Na Mg As As Mg Na Na Mg As As Mg Na Na Mg As As Mg Na Na Mg As As Mg Na Na Mg As As Mg Na Na Mg As As Mg Na Na Mg As As Mg Na", "substrate_atoms": 168, "positions_from_the_learned_potential_A": [[-6.9, -5.25, 6.76], [-0.36, -3.31, 6.71], [2.29, -8.83, 7.32], [-6.34, -3.95, 7.45], [-5.23, -0.04, 7.35], [-6.69, -6.96, 7.92], [0.51, -1.77, 7.85], [-7.33, -2.8, 7.62], [2.44, -10.12, 8.19], [-5.81, -4.46, 8.8], [1.06, -10.69, 8.58], [-0.02, -7.28, 8.76], [-6.39, -9.69, 9.46], [2.04, -6.62, 9.86], [-9.09, -1.32, 9.96], [0.55, -7.03, 10.16], [-8.25, -3.62, 10.24], [0.05, -10.41, 10.46], [-6.58, -4.81, 10.67], [-0.06, -5.94, 11.0], [0.61, -2.52, 10.99], [0.53, -8.32, 11.03], [-5.62, -2.96, 11.36], [1.69, -10.99, 11.58], [-8.29, -2.02, 12.25], [-0.97, -10.1, 12.54], [-7.18, -4.73, 12.7], [2.35, -10.53, 12.87], [-6.48, -7.1, 12.89], [-6.6, -2.68, 13.26], [0.0, -8.25, 13.26], [1.7, -9.4, 13.63], [-7.13, -5.97, 13.65], [-6.02, -0.62, 13.83], [0.97, -6.41, 13.98], [-0.12, -3.33, 14.28], [-6.48, -5.53, 14.94], [-7.57, -2.46, 15.23], [-0.58, -8.24, 15.39], [0.53, -2.9, 15.57], [0.12, -10.62, 15.58], [0.0, -6.19, 15.95], [-6.6, -0.61, 15.95], [-0.12, -1.76, 16.32], [-0.53, -9.48, 16.34], [0.58, -4.14, 16.52], [2.78, -9.92, 16.68], [1.7, -6.85, 16.97], [0.12, -9.05, 17.63], [-5.75, -5.97, 17.92], [-7.18, -0.6, 18.08], [-7.22, -6.41, 18.26], [-6.48, -2.98, 18.28], [1.81, -9.7, 18.65], [0.0, -4.13, 18.65], [1.7, -5.28, 19.02], [-7.13, -1.84, 19.03], [2.39, -7.65, 19.21], [-8.6, -2.28, 19.37], [-6.06, -10.36, 19.66], [-6.5, -1.43, 20.35], [0.88, -9.4, 20.6], [-5.24, -4.07, 20.99], [-0.57, -9.88, 20.91], [0.2, -6.48, 21.17], [-0.01, -2.05, 21.3], [1.97, -7.53, 21.34], [-6.02, -8.83, 21.75], [-0.46, -5.35, 21.92], [-8.93, -0.05, 21.79], [-6.74, -5.68, 22.29], [-7.97, -2.52, 22.54], [0.11, -4.99, 23.29], [-5.77, -1.67, 23.43], [1.66, -7.67, 23.52], [-7.18, -2.24, 23.78], [1.95, -10.2, 23.59], [-7.69, -5.53, 24.37], [-1.19, -10.88, 23.86], [-7.93, -1.2, 24.72], [1.37, -8.98, 24.3], [-6.94, -3.51, 24.58], [-0.15, -9.16, 24.41], [1.89, -8.87, 25.73], [-2.11, -5.25, 6.76], [-5.15, -3.31, 6.71], [-2.49, -8.83, 7.32], [-1.55, -3.95, 7.45], [-0.45, -0.04, 7.35], [-1.91, -6.96, 7.92], [-4.27, -1.77, 7.85], [-2.55, -2.8, 7.62], [-2.34, -10.12, 8.19], [-1.03, -4.46, 8.8], [-3.73, -10.69, 8.58], [-4.81, -7.28, 8.76], [-1.6, -9.69, 9.46], [-2.74, -6.62, 9.86], [-4.3, -1.32, 9.96], [-4.23, -7.03, 10.16], [-3.47, -3.62, 10.24], [-4.73, -10.41, 10.46], [-1.8, -4.81, 10.67], [-4.85, -5.94, 11.0], [-4.17, -2.52, 10.99], [-4.25, -8.32, 11.03], [-0.83, -2.96, 11.36], [-3.09, -10.99, 11.58], [-3.51, -2.02, 12.25], [-5.75, -10.1, 12.54], [-2.39, -4.73, 12.7], [-2.43, -10.53, 12.87], [-1.7, -7.1, 12.89], [-1.81, -2.68, 13.26], [-4.78, -8.25, 13.26], [-3.09, -9.4, 13.63], [-2.35, -5.97, 13.65], [-1.23, -0.62, 13.83], [-3.81, -6.41, 13.98], [-4.9, -3.33, 14.28], [-1.7, -5.53, 14.94], [-2.78, -2.46, 15.23], [-5.36, -8.24, 15.39], [-4.25, -2.9, 15.57], [-4.66, -10.62, 15.58], [-4.78, -6.19, 15.95], [-1.81, -0.61, 15.95], [-4.9, -1.76, 16.32], [-5.32, -9.48, 16.34], [-4.2, -4.14, 16.52], [-2.0, -9.92, 16.68], [-3.09, -6.85, 16.97], [-4.66, -9.05, 17.63], [-0.97, -5.97, 17.92], [-2.39, -0.6, 18.08], [-2.43, -6.41, 18.26], [-1.7, -2.98, 18.28], [-2.97, -9.7, 18.65], [-4.78, -4.13, 18.65], [-3.09, -5.28, 19.02], [-2.35, -1.84, 19.03], [-2.39, -7.65, 19.21], [-3.81, -2.28, 19.37], [-1.27, -10.36, 19.66], [-1.72, -1.42, 20.35], [-3.93, -9.41, 20.56], [-0.47, -4.12, 20.96], [-5.36, -9.9, 20.9], [-4.66, -6.46, 21.19], [-4.75, -1.98, 21.32], [-2.91, -7.58, 21.29], [-1.25, -8.78, 21.7], [-5.26, -5.3, 21.96], [-0.48, -11.14, 21.86], [-1.95, -5.79, 22.2], [-3.16, -2.63, 22.49], [-4.6, -4.99, 23.31], [-1.02, -1.71, 23.37], [-3.3, -7.8, 23.45], [-2.46, -2.19, 23.75], [-3.12, -10.29, 23.06], [-2.82, -5.77, 24.2], [-5.78, -11.09, 23.81], [-3.25, -1.14, 24.57], [-3.48, -9.21, 24.07], [-2.31, -3.44, 24.67], [-4.95, -9.32, 24.53], [-2.53, -9.51, 25.25], [-4.42, -5.65, 43.69], [-7.38, -4.14, 43.48], [-7.17, -6.63, 42.86], [-1.97, -6.72, 42.5], [-1.8, -9.2, 41.7], [-4.87, -7.71, 41.14], [-6.39, -4.61, 40.29], [-1.82, -6.84, 39.84], [-1.63, -9.32, 38.98], [-4.04, -5.7, 38.82], [-3.84, -8.18, 37.98], [-6.91, -6.68, 37.49], [-0.86, -7.31, 36.62], [-3.92, -5.81, 36.13], [-3.72, -8.29, 35.29], [-6.13, -4.67, 35.09], [-5.93, -7.16, 34.26], [0.57, -5.66, 33.76], [-2.95, -6.29, 32.9], [-6.01, -4.78, 32.41], [-5.85, -7.26, 31.54], [-0.64, -7.27, 31.52], [1.47, -6.16, 30.61], [-3.45, -8.37, 30.27], [-4.96, -5.13, 28.4], [0.41, -7.87, 26.78], [-7.65, -5.83, 26.98], [-2.52, -6.2, 26.68], [-2.53, -8.82, 27.06], [-5.67, -7.96, 26.26], [-6.4, -9.37, 43.69], [0.21, -7.86, 43.48], [0.42, -10.34, 42.86], [-3.95, -10.44, 42.5], [-7.41, -1.76, 41.7], [-0.91, -0.27, 41.14], [1.19, -8.33, 40.29], [-3.8, -10.56, 39.84], [-7.24, -1.89, 38.98], [-6.02, -9.41, 38.82], [0.12, -0.75, 37.98], [0.68, -10.4, 37.49], [-2.84, -11.03, 36.62], [-5.9, -9.52, 36.13], [0.24, -0.86, 35.29], [1.46, -8.39, 35.09], [1.66, -10.88, 34.26], [-1.41, -9.37, 33.76], [-4.93, -10.01, 32.9], [1.58, -8.5, 32.41], [1.76, -10.98, 31.63], [-2.59, -11.13, 31.54], [-0.49, -9.68, 30.64], [-9.03, -0.86, 30.13], [2.47, -9.29, 29.26], [-2.5, -11.11, 28.87], [-0.35, -9.84, 28.11], [-4.63, -9.91, 28.05], [-7.99, -1.06, 26.79], [-2.17, -0.09, 26.42], [-2.44, -1.94, 43.69], [-5.4, -0.42, 43.48], [-5.19, -2.91, 42.86], [0.01, -3.0, 42.5], [0.18, -5.48, 41.7], [-2.89, -3.99, 41.14], [-4.41, -0.89, 40.29], [0.16, -3.13, 39.84], [0.35, -5.6, 38.98], [-2.06, -1.98, 38.82], [-1.86, -4.47, 37.98], [-4.93, -2.96, 37.49], [1.12, -3.6, 36.62], [-1.94, -2.09, 36.13], [-1.74, -4.57, 35.29], [-4.15, -0.96, 35.09], [-3.95, -3.44, 34.26], [-7.02, -1.94, 33.76], [-0.97, -2.57, 32.9], [-4.03, -1.07, 32.41], [-3.79, -3.58, 31.59], [-8.19, -3.69, 31.22], [-5.99, -2.46, 30.49], [-1.37, -4.55, 30.0], [-3.1, -1.54, 29.16], [-8.07, -3.6, 28.37], [-5.82, -2.33, 27.88], [-0.61, -2.17, 27.79], [-1.25, -3.99, 26.29], [-4.77, -3.25, 25.29]], "relaxed_positions_A": [[-6.9, -5.25, 6.76], [-0.36, -3.31, 6.71], [2.29, -8.83, 7.32], [-6.34, -3.95, 7.45], [-5.23, -0.04, 7.35], [-6.69, -6.96, 7.92], [0.51, -1.77, 7.85], [-7.33, -2.8, 7.62], [2.44, -10.12, 8.19], [-5.81, -4.46, 8.8], [1.06, -10.69, 8.58], [-0.02, -7.28, 8.76], [-6.39, -9.69, 9.46], [2.04, -6.62, 9.86], [-9.09, -1.32, 9.96], [0.55, -7.03, 10.16], [-8.25, -3.62, 10.24], [0.05, -10.41, 10.46], [-6.58, -4.81, 10.67], [-0.06, -5.94, 11.0], [0.61, -2.52, 10.99], [0.53, -8.32, 11.03], [-5.62, -2.96, 11.36], [1.69, -10.99, 11.58], [-8.29, -2.02, 12.25], [-0.97, -10.1, 12.54], [-7.18, -4.73, 12.7], [2.35, -10.53, 12.87], [-6.48, -7.1, 12.89], [-6.6, -2.68, 13.26], [0.0, -8.25, 13.26], [1.7, -9.4, 13.63], [-7.13, -5.97, 13.65], [-6.02, -0.62, 13.83], [0.97, -6.41, 13.98], [-0.12, -3.33, 14.28], [-6.48, -5.53, 14.94], [-7.57, -2.46, 15.23], [-0.58, -8.24, 15.39], [0.53, -2.9, 15.57], [0.12, -10.62, 15.58], [0.0, -6.19, 15.95], [-6.6, -0.61, 15.95], [-0.12, -1.76, 16.32], [-0.53, -9.48, 16.34], [0.58, -4.14, 16.52], [2.78, -9.92, 16.68], [1.7, -6.85, 16.97], [0.12, -9.05, 17.63], [-5.75, -5.97, 17.92], [-7.18, -0.6, 18.08], [-7.22, -6.41, 18.26], [-6.48, -2.98, 18.28], [1.81, -9.7, 18.65], [0.0, -4.13, 18.65], [1.7, -5.28, 19.02], [-7.13, -1.84, 19.03], [2.39, -7.65, 19.21], [-8.6, -2.28, 19.37], [-6.06, -10.36, 19.66], [-6.48, -1.42, 20.33], [0.88, -9.43, 20.58], [-5.25, -4.08, 20.92], [-0.58, -9.89, 20.92], [0.19, -6.48, 21.09], [-0.02, -2.06, 21.35], [1.94, -7.55, 21.36], [-6.02, -8.81, 21.72], [-0.48, -5.36, 21.86], [-8.95, -0.04, 21.82], [-6.74, -5.7, 22.22], [-7.94, -2.56, 22.49], [0.12, -4.99, 23.21], [-5.75, -1.7, 23.37], [1.64, -7.68, 23.49], [-7.16, -2.28, 23.75], [1.96, -10.21, 23.6], [-7.71, -5.54, 24.34], [-1.19, -10.93, 23.93], [-7.88, -1.25, 24.69], [1.35, -8.99, 24.28], [-6.89, -3.55, 24.53], [-0.17, -9.17, 24.32], [1.84, -8.85, 25.72], [-2.11, -5.25, 6.76], [-5.15, -3.31, 6.71], [-2.49, -8.83, 7.32], [-1.55, -3.95, 7.45], [-0.45, -0.04, 7.35], [-1.91, -6.96, 7.92], [-4.27, -1.77, 7.85], [-2.55, -2.8, 7.62], [-2.34, -10.12, 8.19], [-1.03, -4.46, 8.8], [-3.73, -10.69, 8.58], [-4.81, -7.28, 8.76], [-1.6, -9.69, 9.46], [-2.74, -6.62, 9.86], [-4.3, -1.32, 9.96], [-4.23, -7.03, 10.16], [-3.47, -3.62, 10.24], [-4.73, -10.41, 10.46], [-1.8, -4.81, 10.67], [-4.85, -5.94, 11.0], [-4.17, -2.52, 10.99], [-4.25, -8.32, 11.03], [-0.83, -2.96, 11.36], [-3.09, -10.99, 11.58], [-3.51, -2.02, 12.25], [-5.75, -10.1, 12.54], [-2.39, -4.73, 12.7], [-2.43, -10.53, 12.87], [-1.7, -7.1, 12.89], [-1.81, -2.68, 13.26], [-4.78, -8.25, 13.26], [-3.09, -9.4, 13.63], [-2.35, -5.97, 13.65], [-1.23, -0.62, 13.83], [-3.81, -6.41, 13.98], [-4.9, -3.33, 14.28], [-1.7, -5.53, 14.94], [-2.78, -2.46, 15.23], [-5.36, -8.24, 15.39], [-4.25, -2.9, 15.57], [-4.66, -10.62, 15.58], [-4.78, -6.19, 15.95], [-1.81, -0.61, 15.95], [-4.9, -1.76, 16.32], [-5.32, -9.48, 16.34], [-4.2, -4.14, 16.52], [-2.0, -9.92, 16.68], [-3.09, -6.85, 16.97], [-4.66, -9.05, 17.63], [-0.97, -5.97, 17.92], [-2.39, -0.6, 18.08], [-2.43, -6.41, 18.26], [-1.7, -2.98, 18.28], [-2.97, -9.7, 18.65], [-4.78, -4.13, 18.65], [-3.09, -5.28, 19.02], [-2.35, -1.84, 19.03], [-2.39, -7.65, 19.21], [-3.81, -2.28, 19.37], [-1.27, -10.36, 19.66], [-1.71, -1.42, 20.34], [-3.93, -9.44, 20.55], [-0.5, -4.12, 20.89], [-5.37, -9.92, 20.92], [-4.66, -6.47, 21.09], [-4.76, -2.0, 21.36], [-2.93, -7.61, 21.31], [-1.24, -8.76, 21.67], [-5.26, -5.32, 21.89], [-0.49, -11.13, 21.87], [-1.96, -5.8, 22.15], [-3.14, -2.67, 22.45], [-4.58, -5.01, 23.22], [-1.01, -1.74, 23.34], [-3.3, -7.82, 23.42], [-2.44, -2.25, 23.74], [-3.08, -10.3, 23.06], [-2.83, -5.79, 24.19], [-5.79, -11.13, 23.89], [-3.23, -1.19, 24.55], [-3.47, -9.22, 24.06], [-2.28, -3.5, 24.64], [-4.95, -9.31, 24.48], [-2.54, -9.49, 25.25], [-4.47, -5.63, 43.75], [-7.43, -4.12, 43.55], [-7.22, -6.6, 42.92], [-2.02, -6.7, 42.56], [-1.85, -9.17, 41.76], [-4.92, -7.68, 41.2], [-6.45, -4.59, 40.36], [-1.87, -6.82, 39.9], [-1.68, -9.3, 39.05], [-4.09, -5.67, 38.88], [-3.9, -8.16, 38.04], [-6.96, -6.65, 37.55], [-0.91, -7.29, 36.69], [-3.97, -5.78, 36.2], [-3.77, -8.27, 35.36], [-6.18, -4.65, 35.16], [-5.98, -7.13, 34.32], [0.52, -5.63, 33.83], [-3.0, -6.27, 32.97], [-6.06, -4.76, 32.48], [-5.9, -7.23, 31.57], [-0.71, -7.26, 31.52], [1.42, -6.15, 30.67], [-3.48, -8.38, 30.35], [-4.96, -5.11, 28.6], [0.42, -7.87, 26.82], [-7.74, -5.78, 26.91], [-2.61, -6.18, 26.67], [-2.53, -8.8, 27.08], [-5.69, -7.95, 26.25], [-6.45, -9.35, 43.75], [0.16, -7.83, 43.55], [0.37, -10.32, 42.92], [-4.0, -10.41, 42.56], [-7.46, -1.74, 41.76], [-0.96, -0.25, 41.2], [1.14, -8.3, 40.36], [-3.85, -10.54, 39.9], [-7.29, -1.86, 39.05], [-6.07, -9.39, 38.88], [0.06, -0.72, 38.04], [0.62, -10.37, 37.55], [-2.89, -11.01, 36.69], [-5.95, -9.5, 36.2], [0.18, -0.83, 35.36], [1.41, -8.37, 35.16], [1.6, -10.85, 34.32], [-1.46, -9.35, 33.83], [-4.98, -9.98, 32.97], [1.53, -8.48, 32.48], [1.72, -10.96, 31.67], [-2.63, -11.1, 31.54], [-0.5, -9.68, 30.66], [-9.06, -0.84, 30.17], [2.51, -9.25, 29.38], [-2.5, -11.11, 28.88], [-0.34, -9.87, 28.1], [-4.64, -9.9, 28.04], [-7.99, -1.07, 26.8], [-2.16, -0.09, 26.45], [-2.49, -1.91, 43.75], [-5.45, -0.4, 43.55], [-5.24, -2.88, 42.92], [-0.04, -2.98, 42.56], [0.13, -5.45, 41.76], [-2.94, -3.97, 41.2], [-4.47, -0.87, 40.36], [0.11, -3.1, 39.9], [0.3, -5.58, 39.05], [-2.11, -1.96, 38.88], [-1.92, -4.44, 38.04], [-4.98, -2.94, 37.55], [1.07, -3.57, 36.69], [-1.99, -2.06, 36.2], [-1.79, -4.55, 35.36], [-4.2, -0.93, 35.16], [-4.01, -3.42, 34.32], [-7.07, -1.91, 33.83], [-1.02, -2.55, 32.97], [-4.08, -1.04, 32.48], [-3.85, -3.56, 31.62], [-8.24, -3.65, 31.21], [-6.02, -2.43, 30.52], [-1.41, -4.56, 30.12], [-3.08, -1.54, 29.24], [-8.09, -3.58, 28.41], [-5.84, -2.33, 27.88], [-0.63, -2.17, 27.75], [-1.16, -4.07, 26.27], [-4.76, -3.36, 25.41]], "largest_force_eV_per_A": 0.029}, "notes_on_the_results": {"warnings": ["The joined cell has rearranged, moving an atom of Mg in NaMgAs by 2.2 Å, and another search could end elsewhere.", "The crystals have begun to react or mix, and the values include that. These atoms have lost at least half of their shortest bonds to their own crystal, and are bonded to the other: 1 Mg of NaMgAs (from As to O).", "Alone, the slab of InPO₄ has rearranged, moving an atom of O by 1.8 Å. Its bare levels are that slab's, and the work is measured against it."]}, "run_times": ["structure search with the learned potential PET-MAD and D3 (258 atoms): 755 s on 16 vCPUs (AMD EPYC).", "r²SCAN+rVV10 potentials and edges of a bulk crystal in our DFT code, 2 runs (6 to 12 atoms): 4 to 8 s each on 16 vCPUs (AMD EPYC).", "HSE06 band edges of a bulk crystal in our DFT code, 2 runs (6 to 12 atoms): 12 to 18 s each on 16 vCPUs (AMD EPYC).", "r²SCAN+rVV10 relaxation of a slab in our DFT code, 3 runs (90 to 258 atoms): 99 to 1,317 s each on 16 vCPUs (Intel Xeon).", "r²SCAN+rVV10 single point of a slab in our DFT code, 3 runs (90 to 258 atoms): 67 to 596 s each on 16 vCPUs (Intel Xeon)."]}